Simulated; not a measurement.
{"formula": "Pt2CdSi", "space_group": "Pmmn", "property": "electric field gradients and quadrupole couplings", "method": {"name": "r²SCAN", "program": "dft", "known_error": "These runs use's own PAW data, which differ from the ground state's."}, "notes": ["The gradients are for atoms at rest. Vzz is the tensor's principal value of largest size.", "Spin–orbit coupling is left out, which can move the gradients at and beside Pt. In our tests it moved some heavy elements' by next to nothing, and Bi's in Bi₂Se₃ by over half.", "We haven't compared a gradient at Pt with measurement, so the known error doesn't cover it."], "caution": "Some of these results are doubtful; see the notes after them.", "values": {"sites": {"Pt": {"Vzz_1e21_V_per_m2": -31.2, "asymmetry": 0.42, "Vzz_axis": "along b"}, "Cd": {"Vzz_1e21_V_per_m2": -7.99, "asymmetry": 0.42}, "Si": {"Vzz_1e21_V_per_m2": 1.56, "asymmetry": 0.96}}}, "structure": {"origin_choice": 2, "cell": {"a": 3.65, "b": 5.515, "c": 6.971}, "sites": [["Pt", "4e", 0.25, -0.0013, 0.197], ["Cd", "2a", 0.25, 0.25, 0.5545], ["Si", "2b", 0.25, 0.75, 0.907]], "relaxed_in": "r²SCAN", "starting_structure": "a guess, made by putting other elements into another crystal's structure, and relaxing or resizing it with learned potentials"}, "ground_state": {"method": "r²SCAN", "program": "dft", "energy_above_hull_meV_per_atom": 0, "magnetic_order": "none"}, "notes_on_the_results": {"notes": ["By Löwdin's projections in the DFT code, Pt's d orbitals hold 9.09 electrons, and dxy + dx²−y² − (dxz + dyz)/2 − dz² is +0.14, with z along the axis of Vzz. These counts move charge from anions to cations, so they compare only between sites with like neighbours, and to about 0.03 electron. A positive imbalance makes Vzz more positive, but uneven p orbitals, which aren't counted, often outweigh it.", "The gradient at Pt is what is left of large parts that cancel.", "At Cd and Si, a coarser mesh of k-points may change the gradient by up to a quarter, or by 0.04 × 10²¹ V/m² where it is small.", "Where the asymmetry is near 1, Vzz's sign and axis say little."]}, "run_times": {"this_property": ["r²SCAN single point with electric field gradients (8 atoms, 2,640 k-points): 58 s on 4 vCPUs (Intel Xeon).", "r²SCAN single point with electric field gradients on a coarser k-mesh as a check (8 atoms, 1,344 k-points): 74 s on 4 vCPUs (Intel Xeon).", "r²SCAN single point (8 atoms, 660 k-points): 15 s on 4 vCPUs (AMD EPYC).", "Together these used 9.8 vCPU-minutes."]}}